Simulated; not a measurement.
{"formula": "Sc2Ni3Si5", "space_group": "Ibam", "property": "plasma frequency and Fermi velocity", "method": {"name": "r²SCAN", "program": "The DFT code and BoltzTraP2 26.3.1", "known_error": "In our tests on 28 metals, its plasma frequencies missed the measured ones by 13% in the median and were mostly too high, most of all in the magnets Fe and FeSn, at 1.7 and 2.6 times the measured."}, "notes": ["BoltzTraP2 interpolated the bands from 2547 irreducible k-points. The sums over the Fermi surface are at 300 K, without spin–orbit coupling. The plasma frequency is Drude's, unscreened. All electrons are taken to have one mean free path λ, which isn't calculated. Correlations that make electrons heavier are left out."], "structure": {"cell": {"a": 9.452, "b": 10.674, "c": 5.496}, "sites": [["Sc", "8j", 0.2324, 0.367, 0], ["Ni", "4a", 0, 0, 0.25], ["Ni", "8j", 0.1149, 0.6352, 0], ["Si", "4b", 0.5, 0, 0.25], ["Si", "8g", 0, 0.2322, 0.25], ["Si", "8j", 0.1565, 0.105, 0]], "relaxed_in": "r²SCAN", "starting_structure": "a guess, made by putting other elements into another crystal's structure, and relaxing or resizing it with learned potentials"}, "values": {"plasma_frequency_eV": 3.14, "rms_fermi_velocity_1e5_m_per_s": 4.4, "resistivity_times_mean_free_path_1e-16_ohm_m2": 23.8, "lowest_plasma_frequency_eV": 2.6, "highest_plasma_frequency_eV": 3.4, "resistivity_times_mean_free_path_along_best_axis_1e-16_ohm_m2": 20.4, "resistivity_times_mean_free_path_along_worst_axis_1e-16_ohm_m2": 32.5}, "ground_state": {"method": "r²SCAN", "program": "dft", "energy_above_hull_meV_per_atom": 0, "magnetic_order": "none"}, "notes_on_the_results": {"notes": ["The plasma frequency is 3.40 eV along c, 3.36 along b and 2.60 along a, with a root mean square of 3.14. On their own k-mesh, these sums have 0.27 states per eV and atom at the Fermi level.", "The resistivity times λ is 20.4 × 10⁻¹⁶ Ω m² along c, 21.7 along b and 32.5 along a, with a harmonic mean of 23.8."]}, "run_times": {"this_property": ["r²SCAN single point with band energies, 11 runs (20 atoms, 192 k-points): from 13 s (bands at 54 k-points) to 56 s (bands at 849 k-points) on 16 vCPUs (AMD EPYC), summing to 7.7 min.", "BoltzTraP2, band interpolation and Boltzmann transport, 5 runs (20 atoms, 5 bands): from 2 s (54 irreducible k-points) to 32 s (2,547 irreducible k-points) on 4 vCPUs (Intel Xeon), summing to 46 s.", "Together these used 2.1 vCPU-hours."]}}